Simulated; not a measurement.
{"material": "P-3m1 PdTe₂(0001) on R-3m NiBr₂(0001)", "family": "metals on semiconductors and insulators", "design": {"substrate": "NiBr2", "film": "PdTe2", "fit": 1}, "method": "One abrupt interface between two stoichiometric slabs in vacuum, at 0 K, with the film strained to the substrate. Indices are on the axes of each space group's standard setting. Each crystal was relaxed beforehand in r²SCAN+rVV10 in VASP. The learned potential PET-MAD ranked its faces and endings, and with D3 chose the arrangement, and but for magnetic metals and some other magnets set the film's thinning and inner displacements and each slab's far face, which DFT holds as they are. r²SCAN+rVV10 in our DFT code (PAW, 480 eV, dipole correction) relaxed up to 6 Å on each side of the interface, and the same atoms of each slab alone, for up to three pairs of endings. The values are those of the pair with the highest work of separation less the cost of its two cuts, which is the potential's less what the bare slabs gain in DFT. Band edges are those of the unstrained bulk crystals in HSE06, plus any spin–orbit shift from r²SCAN in VASP, lined up by the atoms' potentials in each slab's middle, and followed to the interface along any field there.", "check_against_measurements": {"summary": "The barriers were compared with published measurements on 249 pairs, whatever face was measured and with a pair's two barriers related by its measured gap, and were 0.45 eV off for electrons and 0.53 for holes (root mean square), with the largest misses on wide gaps. Their differences between two substrates under one metal beat predicting none, though for electrons only narrowly without the gaps of over 5 eV, but those between two metals on one substrate didn't: they were 0.44 eV off against 0.38, though 70% of those measured at 0.2 eV or more had the right sign. The works were compared with those of 62 pairs, mostly from liquid drops on ceramics or glass and then raised by 28% (the median by which the solid metals' calculated surface energies exceed their liquids' measured surface tensions), and were 0.76 J/m² too high on average, most of all on nitrides, SiC and diamond, and their differences were worse than predicting none (1.04 against 0.54 J/m²). The dipole is unchecked. Where two metals' barriers were calculated to differ by 0.65 eV or more, the measured difference was typically a third of that, so a ranking of metals is the calculation's, and may not hold in real contacts. The 25 electron barriers that were calculated at 0.6 eV or less, with 1.5 eV or more for holes, were 0.5 eV too low on average. About a fifth of the library was added after this comparison: most of its magnets, ordered alloys and semimetals, every crystal of over 24 atoms, and those with Pr, Nd or a noble gas. Eleven electron barriers with those metals, seven of them Cr's, were then 0.77 eV off, or 0.43 without Cr on BN, which was 2.2 eV too low. Three more were stopped unfinished.", "properties": {"electron barrier": {"bar": "missed, with an error in a change of substrate of 0.63 eV, against a bar of 0.40 and 1.31 for predicting no change", "least_change_taken_as_resolved": "0.65 eV"}, "hole barrier": {"bar": "missed, with an error in a change of substrate of 0.80 eV, against a bar of 0.40 and 1.71 for predicting no change", "least_change_taken_as_resolved": "0.8 eV"}}, "failed": {"a barrier's change between two metals on one substrate": "an error of 0.44 eV, against a bar of 0.40 and 0.38 for predicting no change", "work of separation": "an error in a change of 1.04 J/m², against a bar of 0.45 and 0.54 for predicting no change"}}, "known_limit": "Against measurements of liquid metals on crystals with a gap, this method's works of separation did worse than predicting no change. They are those of ideal, clean faces, and can be many times the measured ones, above all on diamond, SiC and nitrides. Our DFT code often warns that a k-mesh, which is shifted off Γ, lacks the crystal's symmetry. For 107 bulk crystals with that warning, the HSE06 gaps were within 0.1 eV of VASP's. Its effect on the slabs is untested.", "warnings": ["HSE06 can miss a magnet's gap by over 1 eV. It makes those of iron(III)'s and chromium(III)'s oxides too wide, and those of manganese(II)'s compounds too narrow.", "Nothing tests how far the two crystals would react in time, or whether this interface could be grown. Other faces, endings or oxygen contents can give very different values."], "substrate": {"formula": "NiBr2", "space_group": "R-3m", "lattice_lengths_A": [3.643, 3.643, 18.213], "face": "(0001)", "cells_in_the_ending": 1, "outer_planes_before_relaxing": "Br, Ni at 1.4 Å, Br at 2.8 Å", "on_the_relaxed_bare_face": "each element's outermost atom lies at a depth of 0.0 Å for Br and 1.4 Å for Ni", "hse06_gap_eV": 3.28, "r2scan_rvv10_gap_without_spin_orbit_coupling_eV": 1.82, "spin_orbit_coupling_included": true, "bare_ionisation_energy_eV": 7.15, "bare_electron_affinity_eV": 3.87}, "film": {"formula": "PdTe2", "space_group": "P-3m1", "lattice_lengths_A": [4.056, 4.056, 5.169], "face": "(0001)", "cells_in_the_ending": 1, "outer_planes_before_relaxing": "Te, Pd at 1.4 Å, Te at 2.7 Å", "on_the_relaxed_bare_face": "each element's outermost atom lies at a depth of 0.0 Å for Te and 1.3 Å for Pd", "note": "The lattice lengths are the unstrained crystal's, and the bare levels the strained film's.", "bare_work_function_eV": 4.87}, "fit": "3 cells of PdTe₂(0001) on 4 of NiBr₂(0001), with [01-10] along [11-20], in 46.0 Å² and 63 atoms; the film is strained by +3.7% and +3.7% in the plane and −4.8% along its normal", "values": {"electron_barrier_eV": 1.14, "hole_barrier_eV": 2.14, "work_of_separation_J_per_m2": 0.24, "shortest_distance_across_A": 3.63, "interface_dipole_eV": -0.13}, "standard_errors": {}, "definitions": {"electron_barrier_eV": "The substrate's conduction edge less the Fermi level.", "hole_barrier_eV": "The Fermi level less the substrate's valence edge.", "work_of_separation_J_per_m2": "The energy to part the interface into two relaxed slabs, with the film still strained.", "shortest_distance_across_A": "The shortest distance between an atom of the substrate and one of the film.", "interface_dipole_eV": "How far joining raises the film's levels against the substrate's, from where a common vacuum level puts them."}, "search": ["the learned potential PET-MAD, with D3's dispersion, relaxed 32 placings, and has a work of separation of 0.22 J/m² for this one", "NiBr₂ ends, before relaxing and in one cell of its face, in Br, Ni at 1.4 Å, Br at 2.8 Å", "PdTe₂ ends, before relaxing and in one cell of its face, in Te, Pd at 1.4 Å, Te at 2.7 Å", "the potential has no spin, and was given Mg in place of Ni", "in the search, magnetic NiBr₂ kept its bulk's structure throughout"], "other_endings": [], "bonding": "shortest distance across 3.63 Å (Te–Br, the film's atom first); contacts within 1.17 times their covalent radii and 0.7 Å of both atoms' shortest: none", "magnetism": ["bulk NiBr₂ is antiferromagnetic, with 1.5 µB on Ni, which came lowest from 4 collinear starts in VASP's r²SCAN before it was relaxed, by 5 meV for each magnetic atom; longer and non-collinear orders weren't tried, and the real crystal's may differ", "in our DFT code's spheres, which differ from VASP's, its magnetic atoms nearest the interface have 1.5 µB on Ni, against 1.5 µB on Ni at the bare face; inside the slab they have 1.5 µB on Ni", "NiBr₂'s cells are counted as magnetic ones, and its slab's moments needn't cancel", "NiBr₂'s spin–orbit shifts are for one arbitrary direction of its spins", "with spins started as in the bulk, the joined cell has 7.8 µB, and its parts 8.0"], "moments_of_the_structures_atoms_bohr_magnetons": [0.17, 1.54, 0.17, -0.17, -1.53, -0.17, 0.17, 1.52, 0.17, 0.17, 1.54, 0.17, -0.17, -1.53, -0.17, 0.17, 1.52, 0.17, 0.17, 1.54, 0.17, -0.17, -1.53, -0.17, 0.17, 1.52, 0.17, 0.17, 1.54, 0.17, -0.17, -1.53, -0.17, 0.17, 1.52, 0.17, -0.0, -0.0, -0.0, -0.0, -0.01, -0.0, -0.0, -0.01, -0.01, -0.0, -0.0, -0.0, -0.0, -0.01, -0.0, -0.0, -0.0, -0.01, -0.0, -0.0, -0.0, -0.0, -0.01, -0.0, -0.0, -0.01, -0.01], "structure": {"cell_A": [[7.286, 0.0, 0.0], [-3.643, 6.31, 0.0], [0.0, 0.0, 44.8]], "symbols": "Br Ni Br Br Ni Br Br Ni Br Br Ni Br Br Ni Br Br Ni Br Br Ni Br Br Ni Br Br Ni Br Br Ni Br Br Ni Br Br Ni Br Te Pd Te Te Pd Te Te Pd Te Te Pd Te Te Pd Te Te Pd Te Te Pd Te Te Pd Te Te Pd Te", "substrate_atoms": 36, "positions_from_the_learned_potential_A": [[0.0, 0.0, 6.94], [1.82, 1.05, 8.36], [0.0, 2.1, 9.78], [1.82, 1.05, 13.01], [0.0, 2.1, 14.43], [0.0, 0.0, 15.85], [0.0, 2.1, 19.08], [0.0, 0.0, 20.5], [1.82, 1.05, 21.92], [-1.82, 3.15, 6.94], [0.0, 4.21, 8.36], [-1.82, 5.26, 9.78], [0.0, 4.21, 13.01], [-1.82, 5.26, 14.43], [-1.82, 3.15, 15.85], [-1.82, 5.26, 19.08], [-1.82, 3.15, 20.5], [-0.0, 4.21, 21.92], [3.64, 0.0, 6.94], [5.46, 1.05, 8.36], [3.64, 2.1, 9.78], [5.46, 1.05, 13.01], [3.64, 2.1, 14.43], [3.64, 0.0, 15.85], [3.64, 2.1, 19.08], [3.64, -0.0, 20.5], [5.46, 1.05, 21.92], [1.82, 3.15, 6.94], [3.64, 4.21, 8.36], [1.82, 5.26, 9.78], [3.64, 4.21, 13.01], [1.82, 5.26, 14.43], [1.82, 3.15, 15.85], [1.82, 5.26, 19.08], [1.82, 3.15, 20.5], [3.64, 4.21, 21.92], [4.49, 1.45, 37.86], [-0.37, 1.45, 36.59], [2.06, 5.65, 35.32], [4.5, 1.45, 32.96], [-0.36, 1.45, 31.67], [2.07, 5.65, 30.39], [4.5, 1.44, 28.02], [-0.37, 1.45, 26.75], [2.07, 5.64, 25.48], [0.85, 3.55, 37.86], [3.28, 3.55, 36.59], [2.06, 1.45, 35.32], [0.85, 3.55, 32.96], [3.28, 3.55, 31.67], [2.07, 1.45, 30.39], [0.85, 3.55, 28.02], [3.28, 3.56, 26.77], [2.08, 1.46, 25.52], [-2.79, 5.65, 37.86], [-0.37, 5.65, 36.59], [-1.58, 3.55, 35.32], [-2.79, 5.66, 32.96], [-0.36, 5.66, 31.67], [-1.58, 3.55, 30.39], [-2.79, 5.66, 28.02], [-0.36, 5.65, 26.74], [-1.59, 3.55, 25.48]], "relaxed_positions_A": [[0.0, 0.0, 6.94], [1.82, 1.05, 8.36], [0.0, 2.1, 9.78], [1.82, 1.05, 13.01], [0.0, 2.1, 14.43], [0.0, 0.0, 15.85], [-0.0, 2.1, 19.09], [-0.01, -0.0, 20.5], [1.82, 1.04, 21.91], [-1.82, 3.15, 6.94], [0.0, 4.21, 8.36], [-1.82, 5.26, 9.78], [0.0, 4.21, 13.01], [-1.82, 5.26, 14.43], [-1.82, 3.15, 15.85], [-1.82, 5.26, 19.09], [-1.82, 3.16, 20.51], [0.01, 4.21, 21.93], [3.64, 0.0, 6.94], [5.46, 1.05, 8.36], [3.64, 2.1, 9.78], [5.46, 1.05, 13.01], [3.64, 2.1, 14.43], [3.64, 0.0, 15.85], [3.64, 2.1, 19.09], [3.65, -0.0, 20.5], [5.46, 1.06, 21.93], [1.82, 3.15, 6.94], [3.64, 4.21, 8.36], [1.82, 5.26, 9.78], [3.64, 4.21, 13.01], [1.82, 5.26, 14.43], [1.82, 3.15, 15.85], [1.82, 5.26, 19.08], [1.82, 3.16, 20.5], [3.64, 4.21, 21.93], [4.48, 1.43, 37.86], [-0.37, 1.43, 36.58], [2.05, 5.64, 35.32], [4.49, 1.44, 32.95], [-0.37, 1.43, 31.67], [2.06, 5.64, 30.39], [4.5, 1.45, 28.03], [-0.36, 1.45, 26.74], [2.07, 5.65, 25.47], [0.84, 3.53, 37.86], [3.27, 3.53, 36.58], [2.05, 1.43, 35.32], [0.85, 3.54, 32.95], [3.27, 3.54, 31.67], [2.06, 1.43, 30.39], [0.85, 3.56, 28.03], [3.28, 3.55, 26.76], [2.08, 1.46, 25.5], [-2.8, 5.64, 37.86], [-0.37, 5.64, 36.58], [-1.59, 3.53, 35.32], [-2.8, 5.64, 32.95], [-0.37, 5.64, 31.67], [-1.59, 3.54, 30.39], [-2.78, 5.67, 28.03], [-0.36, 5.65, 26.74], [-1.59, 3.55, 25.47]], "largest_force_eV_per_A": 0.037}, "run_times": ["structure search with the learned potential PET-MAD and D3 (63 atoms): 71 s on 16 vCPUs (AMD EPYC).", "r²SCAN+rVV10 potentials and edges of a bulk crystal in our DFT code (6 atoms): 11 s on 16 vCPUs (Intel Xeon).", "HSE06 band edges of a bulk crystal in our DFT code (6 atoms): 20 s on 16 vCPUs (Intel Xeon).", "r²SCAN+rVV10 relaxation of a slab in our DFT code, 3 runs (27 to 63 atoms): 32 to 697 s each on 16 vCPUs (AMD EPYC, Intel Xeon).", "r²SCAN+rVV10 single point of a slab in our DFT code, 3 runs (27 to 63 atoms): 20 to 1,057 s each on 16 vCPUs (AMD EPYC, Intel Xeon)."]}